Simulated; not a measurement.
{"series": "Single impacts of H on amorphous SiO₂ with 1.4 free OH per nm², along the normal, aimed at a point 0.1 Å from the highest Si atom", "what_changes": "the impact's energy", "about": "These values are gathered from the members' own records, and the series may have further members that aren't given here. A pair of members is compared in the methods that have both. The methods disagree on it if two put it in opposite orders, each by more than any stated margin, and it's otherwise too close to tell if one is within that margin. Signs are counted likewise. A percentage is null where the mean size is within the margin. Agreement between methods doesn't show that they're right.", "quantities": [{"quantity": "the share of its energy that the projectile takes away, in %", "methods_and_checks": ["Each value is from one trajectory of a neutral atom into a slab at rest, by Born–Oppenheimer dynamics in VASP in the functional that is named. It hasn't been checked against measurements. The periodic cells are small, which can change what leaves and the damage. Such cells were tested against much larger ones with Ar, on a learned potential. Where either cell lost an atom off its top, both lost as many in about 70%. The counts of broken bonds differed by 28% of their mean. Bonds are judged by distance."], "members": [{"member": "5 eV", "note": "In r²SCAN: The H is reflected, and keeps 4.40 eV (88.0% of its energy). Nothing else leaves within 79 fs. No bond is left broken or new. Its own record lists a doubt.", "r²SCAN": 88.0}, {"member": "25 eV", "note": "In r²SCAN: The H is reflected, and keeps 22.03 eV (88.1% of its energy). Nothing else leaves within 80 fs. No bond is left broken or new. Its own record lists a doubt.", "r²SCAN": 88.1}]}, {"quantity": "the projectile's greatest depth beneath the host's highest atom, in Å", "methods_and_checks": ["Each value is from one trajectory of a neutral atom into a slab at rest, by Born–Oppenheimer dynamics in VASP in the functional that is named. It hasn't been checked against measurements."], "members": [{"member": "5 eV", "note": "Its own record lists a doubt.", "r²SCAN": -0.14}, {"member": "25 eV", "note": "Its own record lists a doubt.", "r²SCAN": 0.28}]}, {"quantity": "the greatest kinetic energy of any of the slab's atoms, in eV", "methods_and_checks": ["Each value is from one trajectory of a neutral atom into a slab at rest, by Born–Oppenheimer dynamics in VASP in the functional that is named. It hasn't been checked against measurements."], "members": [{"member": "5 eV", "note": "Its own record lists a doubt.", "r²SCAN": 0.22}, {"member": "25 eV", "note": "Its own record lists a doubt.", "r²SCAN": 2.64}]}, {"quantity": "the potential energy at the step with the greatest force on the projectile, in eV", "methods_and_checks": ["Single points in VASP on structures from one r²SCAN trajectory for each member, counted from the slab at rest and the projectile far away. All the methods share those structures, and what an impact leaves is partly chance, so their agreement doesn't make a jump between members a trend. No such energy has been checked against a measurement."], "members": [{"member": "5 eV", "note": "Its own record lists a doubt.", "r²SCAN": 4.4, "r²SCAN+rVV10": 4.38, "PBEsol": 4.21, "RPBE": 4.56}, {"member": "25 eV", "note": "Its own record lists a doubt.", "r²SCAN": 23.69, "r²SCAN+rVV10": 23.67, "PBEsol": 23.47, "RPBE": 23.86}], "agreement": {"margin": 0.2, "all methods": {"on_each_member's_sign": {"agree": 2, "disagree": 0}, "on_each_pair's_order": {"agree": 1, "disagree": 0}}, "r²SCAN+rVV10 against r²SCAN": {"on_each_member's_sign": {"agree": 2, "disagree": 0}, "on_each_pair's_order": {"agree": 1, "disagree": 0}, "mean_difference": -0.02, "mean_absolute_difference_as_percent_of_the_mean_size": 0.1, "mean_absolute_difference_in_changes_between_members_as_percent_of_their_mean_size": 0.0}, "PBEsol against r²SCAN": {"on_each_member's_sign": {"agree": 2, "disagree": 0}, "on_each_pair's_order": {"agree": 1, "disagree": 0}, "mean_difference": -0.205, "mean_absolute_difference_as_percent_of_the_mean_size": 1.5, "mean_absolute_difference_in_changes_between_members_as_percent_of_their_mean_size": 0.2}, "RPBE against r²SCAN": {"on_each_member's_sign": {"agree": 2, "disagree": 0}, "on_each_pair's_order": {"agree": 1, "disagree": 0}, "mean_difference": 0.165, "mean_absolute_difference_as_percent_of_the_mean_size": 1.2, "mean_absolute_difference_in_changes_between_members_as_percent_of_their_mean_size": 0.1}}}]}